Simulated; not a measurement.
{"formula": "Zn4MnTe5", "space_group": "Cm", "property": "altermagnetism and spin splitting", "method": {"name": "r²SCAN+rVV10", "program": "dft", "known_error": "Its classing of a given order agreed with a second analysis for all 137 antiferromagnets in our tests, so it is as sure as the calculated order and structure."}, "notes": ["These values belong to the calculated collinear order, which may well not be the real one, and another order would have others.", "The values leave out spin–orbit coupling.", "The remaining notes are on the crystal's structure and ground state.", "Without a U, the gap in r²SCAN+rVV10 of a compound with moments on an open d shell can be several times too narrow.", "With spin–orbit coupling a gap in r²SCAN+rVV10 is usually too narrow, so it needn't be nearer the real one than the gap without.", "r²SCAN+rVV10 can choose the wrong magnetic order, or give one to a crystal that really has none."], "caution": "The crystal's structure or ground state is in some doubt; see the notes after the results.", "structure": {"cell": {"a": 14.362, "b": 4.313, "c": 10.618, "beta": 119.38}, "sites": [["Zn", "2a", 0, 0, 0], ["Zn", "2a", 0.1998, 0, 0.7959], ["Zn", "2a", 0.403, 0, 0.6063], ["Zn", "2a", 0.6041, 0, 0.4026], ["Mn", "2a", 0.802, 0, 0.2013], ["Te", "2a", 0.0065, 0, 0.2525], ["Te", "2a", 0.1969, 0, 0.0425], ["Te", "2a", 0.4003, 0, 0.8526], ["Te", "2a", 0.6002, 0, 0.6486], ["Te", "2a", 0.8039, 0, 0.458]], "relaxed_in": "r²SCAN+rVV10", "starting_structure": "a guess, made by putting other elements into another crystal's structure, and relaxing or resizing it with learned potentials"}, "values": {"is_altermagnet": false, "largest_spin_moment_within_a_sphere_μB": 4.33}, "ground_state": {"method": "r²SCAN+rVV10", "program": "dft", "energy_above_hull_meV_per_atom": 11, "magnetic_order": "antiferromagnetic"}, "notes_on_the_results": {"notes": ["In the calculated order, spins are opposed in all of the Mn–Mn pairs at 4.31 Å. The real crystal's pattern can be another.", "It isn't an altermagnet, since a translation takes one spin's atoms to the other's, which makes the two spins' bands the same at every k-point. None of the orders that were searched is one.", "The remaining notes are on the crystal's structure and ground state.", "The ground state's band edges weren't searched for again with spin–orbit coupling, so its gap with that may be too wide."]}}